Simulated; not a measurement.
{"material": "Pnma LaCrO₃(100) on F-43m ZnSe(110)", "family": "junctions of semiconductors and insulators", "design": {"substrate": "ZnSe", "film": "LaCrO3", "fit": 1}, "method": "One abrupt interface between two stoichiometric slabs in vacuum, at 0 K, with the film strained to the substrate. Indices are on the axes of each space group's standard setting. Each crystal was relaxed beforehand in r²SCAN+rVV10 in VASP. The learned potential PET-MAD ranked its faces and endings, and with D3 chose the arrangement, and but for magnetic metals and some other magnets set the film's thinning and inner displacements and each slab's far face, which DFT holds as they are. r²SCAN+rVV10 in our DFT code (PAW, 480 eV, dipole correction) relaxed up to 6 Å on each side of the interface, and the same atoms of each slab alone, for up to three pairs of endings. The values are those of the pair with the highest work of separation less the cost of its two cuts, which is the potential's less what the bare slabs gain in DFT. Band edges are those of the unstrained bulk crystals in HSE06, plus any spin–orbit shift from r²SCAN in VASP, lined up by the atoms' potentials in each slab's middle, and followed to the interface along any field there.", "check_against_measurements": {"summary": "The valence offsets were compared with published measurements on 103 pairs, whatever face was measured, and the conduction offsets on 40, many of them derived from measured gaps. They were 0.91 and 0.93 eV off (root mean square). Half of the valence offsets were within 0.38 eV, but 19 missed by over 1 eV, and the worst by 3.9 eV. Sorted afterwards, those with a face that is said to be made neutral by a partly filled plane, or with a warning of a field, did no better than predicting no change, and those with a gap of over 6 eV were about 1.2 eV off. The work and the dipole are unchecked. About a fifth of the library was added after this comparison: most of its magnets, ordered alloys and semimetals, every crystal of over 24 atoms, and those with Pr, Nd or a noble gas.", "properties": {"valence offset": {"bar": "missed, with a mean error in a change of 0.92 eV, against a bar of 0.35 and 1.76 for predicting no change", "least_change_taken_as_resolved": "0.95 eV"}, "conduction offset": {"bar": "missed, with a mean error in a change of 0.70 eV, against a bar of 0.35 and 1.42 for predicting no change", "least_change_taken_as_resolved": "0.95 eV"}}}, "known_limit": "Our DFT code often warns that a k-mesh, which is shifted off Γ, lacks the crystal's symmetry. For 107 bulk crystals with that warning, the HSE06 gaps were within 0.1 eV of VASP's. Its effect on the slabs is untested.", "warnings": ["HSE06 can miss a magnet's gap by over 1 eV. It makes those of iron(III)'s and chromium(III)'s oxides too wide, and those of manganese(II)'s compounds too narrow.", "Nothing tests how far the two crystals would react in time, or whether this interface could be grown. Other faces, endings or oxygen contents can give very different values."], "caution": "Some of these results are doubtful; see the notes after them.", "substrate": {"formula": "ZnSe", "space_group": "F-43m", "lattice_lengths_A": [5.645, 5.645, 5.645], "face": "(110)", "cells_in_the_ending": 1, "outer_planes_before_relaxing": "ZnSe, ZnSe at 2.0 Å", "on_the_relaxed_bare_face": "each element's outermost atom lies at a depth of 0.0 Å for Se and 0.6 Å for Zn", "hse06_gap_eV": 2.34, "r2scan_rvv10_gap_without_spin_orbit_coupling_eV": 1.87, "spin_orbit_coupling_included": true, "bare_ionisation_energy_eV": 6.18, "bare_electron_affinity_eV": 3.84}, "film": {"formula": "LaCrO3", "space_group": "Pnma", "lattice_lengths_A": [5.47, 7.74, 5.513], "face": "(100)", "cells_in_the_ending": 1, "outer_planes_before_relaxing": "O₂, La₂Cr₂O₂ at 1.2 Å, O₄ at 2.6 Å (the cut goes through a plane of O₄, and leaves it partly filled, with O₂)", "on_the_relaxed_bare_face": "each element's outermost atom lies at a depth of 0.0 Å for O, 0.8 Å for La and 1.0 Å for Cr", "space_group_note": "The group is that without the spins. The cell was relaxed in a magnetic order of lower symmetry.", "note": "The lattice lengths are the unstrained crystal's, and the bare levels the strained film's.", "hse06_gap_eV": 4.41, "r2scan_rvv10_gap_without_spin_orbit_coupling_eV": 2.45, "spin_orbit_coupling_included": false, "bare_ionisation_energy_eV": 6.18, "bare_electron_affinity_eV": 1.77}, "fit": "1 cell of LaCrO₃(100) on 2 of ZnSe(110), with [001] along [001], in 45.1 Å² and 110 atoms; the film is strained by +3.1% and +2.4% in the plane and −1.9% along its normal", "values": {"valence_offset_eV": -1.5, "conduction_offset_eV": 0.57, "work_of_separation_J_per_m2": 1.25, "shortest_distance_across_A": 1.98, "interface_dipole_eV": -1.5, "alignment": "straddling (type I), with the lower conduction edge in ZnSe and the higher valence edge in ZnSe"}, "standard_errors": {}, "definitions": {"valence_offset_eV": "The film's valence edge less the substrate's.", "conduction_offset_eV": "The film's conduction edge less the substrate's.", "work_of_separation_J_per_m2": "The energy to part the interface into two relaxed slabs, with the film still strained.", "shortest_distance_across_A": "The shortest distance between an atom of the substrate and one of the film.", "interface_dipole_eV": "How far joining raises the film's levels against the substrate's, from where a common vacuum level puts them."}, "search": ["the learned potential PET-MAD, with D3's dispersion, relaxed 32 placings of 2 pairs of endings, and has a work of separation of 1.33 J/m² for this one", "ZnSe ends, before relaxing and in one cell of its face, in ZnSe, ZnSe at 2.0 Å", "LaCrO₃ ends, before relaxing and in one cell of its face, in O₂, La₂Cr₂O₂ at 1.2 Å, O₄ at 2.6 Å (the cut goes through a plane of O₄, and leaves it partly filled, with O₂)", "the potential has no spin, and was given Ga in place of Cr"], "other_endings": ["in the same DFT with LaCrO₃ ending in O₂, La₂Cr₂O₂ at 1.5 Å, O₄ at 2.9 Å (the cut goes through a plane of O₄, and leaves it partly filled, with O₂), which ranks 0.15 J/m² behind: valence offset −1.79 eV, conduction offset +0.28 eV, dipole −1.68 eV and work of separation 0.68 J/m², with a bare ionisation energy of 6.28 eV for LaCrO₃ and O–Zn nearest across (its joined cell's furthest atom, of Zn, moved 1.62 Å; less sure, for states deep in a bare slab's gap and a rearranged joined cell)"], "bonding": "shortest distance across 1.98 Å (O–Zn, the film's atom first); contacts within 1.17 times their covalent radii and 0.7 Å of both atoms' shortest: O–Zn 4.4 per nm² at 1.98–1.99 Å, La–Se 4.4 per nm² at 3.19–3.23 Å", "magnetism": ["bulk LaCrO₃ is antiferromagnetic, with 2.7 µB on Cr, which came lowest from 4 collinear starts in VASP's r²SCAN before it was relaxed, by 28 meV for each magnetic atom; longer and non-collinear orders weren't tried, and the real crystal's may differ", "in our DFT code's spheres, which differ from VASP's, its magnetic atoms nearest the interface have 2.2 µB on Cr, against 2.2 µB on Cr at the bare face; inside the slab they have 2.3 µB on Cr", "LaCrO₃'s cells are counted as magnetic ones, and its slab's moments needn't cancel", "LaCrO₃'s edges leave out spin–orbit coupling", "with spins started as in the bulk, the joined cell has 0.0 µB, and its parts 0.0"], "moments_of_the_structures_atoms_bohr_magnetons": [0.0, 0.0, -0.0, -0.0, 0.0, 0.0, 0.0, 0.0, 0.0, -0.0, -0.0, 0.0, 0.0, -0.0, 0.0, 0.0, 0.0, -0.0, 0.0, 0.0, 0.0, -0.0, 0.0, 0.0, -0.0, -0.0, 0.0, 0.0, 0.0, 0.0, 0.0, 0.0, 0.0, 0.0, -0.0, 0.0, 0.0, 0.0, -0.0, 0.0, -0.04, 0.04, 0.0, -0.0, 2.25, -2.25, 0.0, -0.0, -0.01, 0.01, 0.0, -0.0, 0.0, 0.0, -2.32, 2.31, 0.0, 0.0, 0.0, -0.01, -0.01, 0.0, -0.0, 0.0, 2.34, -2.34, 0.0, -0.0, -0.0, -0.0, -0.0, -0.0, -0.0, 0.0, -2.33, 2.34, 0.0, 0.0, -0.0, -0.0, -0.0, -0.0, 0.0, 0.0, 2.34, -2.33, 0.0, -0.0, -0.0, 0.0, -0.0, -0.0, 0.0, -0.0, -2.32, 2.32, -0.0, -0.0, -0.0, 0.0, 0.0, 0.0, 0.0, -0.0, 2.25, -2.25, -0.0, 0.0, -0.02, 0.03], "structure": {"cell_A": [[0.0, 5.645, 0.0], [-7.983, 0.0, 0.0], [0.0, 0.0, 51.2]], "symbols": "Zn Se Zn Se Zn Se Zn Se Zn Se Zn Se Zn Se Zn Se Zn Se Zn Se Zn Se Zn Se Zn Se Zn Se Zn Se Zn Se Zn Se Zn Se Zn Se Zn Se O O La O Cr Cr O La O O O O La O Cr Cr O La O O O O La O Cr Cr O La O O O O La O Cr Cr O La O O O O La O Cr Cr O La O O O O La O Cr Cr O La O O O O La O Cr Cr O La O O", "substrate_atoms": 40, "positions_from_the_learned_potential_A": [[-2.0, 3.24, 7.26], [-0.0, 4.36, 6.62], [-3.99, 5.63, 8.69], [-2.0, 1.41, 8.79], [-1.99, 2.83, 10.79], [-3.99, 4.25, 10.75], [-3.99, 0.0, 12.76], [-2.0, 1.41, 12.76], [-2.0, 2.82, 14.76], [-3.99, 4.23, 14.76], [-3.99, 0.0, 16.75], [-2.0, 1.41, 16.75], [-2.0, 2.82, 18.75], [-3.99, 4.23, 18.75], [-4.0, 0.01, 20.74], [-2.0, 1.4, 20.73], [-2.0, 2.82, 22.72], [-4.0, 4.22, 22.71], [-3.93, 0.0, 24.66], [-2.0, 1.54, 24.75], [-5.99, 3.24, 7.26], [-3.99, 4.36, 6.62], [-7.98, 5.63, 8.69], [-5.99, 1.41, 8.79], [-5.99, 2.83, 10.79], [-7.98, 4.25, 10.75], [0.0, 0.0, 12.76], [-5.99, 1.41, 12.76], [-5.99, 2.82, 14.76], [0.0, 4.23, 14.76], [0.0, 0.0, 16.75], [-5.99, 1.41, 16.75], [-5.99, 2.82, 18.75], [0.0, 4.23, 18.75], [-7.97, 0.01, 20.74], [-5.99, 1.42, 20.75], [-5.99, 2.79, 22.79], [-7.98, 4.22, 22.71], [-0.07, 0.0, 24.65], [-5.99, 1.43, 24.81], [-7.89, 1.96, 44.58], [-4.1, 1.97, 44.58], [-2.0, 2.85, 43.74], [-5.99, 5.46, 43.64], [-4.09, 0.4, 43.53], [-7.88, 0.4, 43.53], [-2.0, 0.51, 43.45], [-5.99, 3.0, 43.56], [-0.25, 4.32, 42.58], [-3.75, 4.32, 42.57], [-7.67, 1.47, 41.97], [-4.3, 1.47, 41.97], [-2.0, 0.18, 41.06], [-6.0, 3.48, 40.93], [-4.01, 3.09, 40.93], [-7.97, 3.08, 40.94], [-2.0, 2.72, 40.95], [-5.99, 0.26, 40.75], [-0.3, 4.63, 39.72], [-3.7, 4.63, 39.72], [-7.69, 1.82, 39.4], [-4.29, 1.84, 39.41], [-1.99, 3.12, 38.29], [-5.98, 5.53, 38.24], [-3.99, 0.27, 38.2], [-0.0, 0.27, 38.2], [-2.01, 0.66, 38.16], [-6.0, 3.07, 38.11], [-0.3, 4.37, 37.0], [-3.69, 4.35, 37.0], [-7.68, 1.53, 36.72], [-4.29, 1.55, 36.72], [-2.01, 0.24, 35.61], [-6.0, 3.49, 35.56], [-4.0, 3.09, 35.52], [-0.0, 3.09, 35.52], [-1.99, 2.71, 35.48], [-5.99, 0.3, 35.43], [-0.31, 4.66, 34.32], [-3.7, 4.64, 34.32], [-7.69, 1.82, 34.04], [-4.29, 1.84, 34.04], [-1.99, 3.12, 32.93], [-5.98, 5.53, 32.87], [-3.99, 0.27, 32.84], [-0.0, 0.27, 32.84], [-2.01, 0.66, 32.8], [-6.0, 3.07, 32.75], [-0.23, 4.31, 31.68], [-3.77, 4.3, 31.68], [-7.75, 1.5, 31.27], [-4.24, 1.5, 31.26], [-2.0, 0.26, 30.29], [-6.0, 3.38, 30.16], [-3.99, 3.09, 30.11], [-0.01, 3.09, 30.1], [-2.0, 2.77, 30.09], [-5.99, 0.19, 30.16], [-0.23, 4.74, 29.08], [-3.77, 4.74, 29.08], [-7.79, 2.1, 28.33], [-4.19, 2.1, 28.33], [-2.0, 3.23, 27.47], [-5.99, 0.06, 27.8], [-3.94, 0.32, 27.63], [-0.06, 0.32, 27.63], [-2.0, 0.71, 27.78], [-5.99, 3.41, 27.27], [-0.13, 4.6, 26.34], [-3.88, 4.6, 26.34]], "relaxed_positions_A": [[-2.0, 3.24, 7.26], [-0.0, 4.36, 6.62], [-3.99, 5.63, 8.69], [-2.0, 1.41, 8.79], [-1.99, 2.83, 10.79], [-3.99, 4.25, 10.75], [-3.99, 0.0, 12.76], [-2.0, 1.41, 12.76], [-2.0, 2.82, 14.76], [-3.99, 4.23, 14.76], [-3.99, 0.0, 16.75], [-2.0, 1.41, 16.75], [-2.0, 2.82, 18.75], [-3.99, 4.23, 18.75], [-4.0, -0.02, 20.76], [-2.0, 1.38, 20.73], [-2.0, 2.75, 22.74], [-4.0, 4.16, 22.72], [-3.92, -0.12, 24.7], [-2.0, 1.45, 24.78], [-5.99, 3.24, 7.26], [-3.99, 4.36, 6.62], [-7.98, 5.63, 8.69], [-5.99, 1.41, 8.79], [-5.99, 2.83, 10.79], [-7.98, 4.25, 10.75], [0.0, 0.0, 12.76], [-5.99, 1.41, 12.76], [-5.99, 2.82, 14.76], [0.0, 4.23, 14.76], [0.0, 0.0, 16.75], [-5.99, 1.41, 16.75], [-5.99, 2.82, 18.75], [0.0, 4.23, 18.75], [-7.97, -0.02, 20.76], [-5.99, 1.4, 20.75], [-5.99, 2.71, 22.82], [-7.97, 4.16, 22.72], [-0.08, -0.12, 24.7], [-5.99, 1.34, 24.85], [-7.89, 2.06, 44.52], [-4.1, 2.06, 44.52], [-2.0, 2.94, 43.68], [-5.99, 5.56, 43.58], [-4.1, 0.49, 43.47], [-7.88, 0.49, 43.47], [-2.01, 0.61, 43.4], [-5.99, 3.09, 43.5], [-0.26, 4.42, 42.52], [-3.75, 4.42, 42.51], [-7.67, 1.57, 41.91], [-4.3, 1.57, 41.91], [-2.0, 0.27, 41.0], [-6.0, 3.58, 40.88], [-4.01, 3.18, 40.87], [-7.97, 3.18, 40.88], [-2.0, 2.82, 40.9], [-5.99, 0.36, 40.7], [-0.3, 4.72, 39.66], [-3.7, 4.73, 39.66], [-7.69, 1.92, 39.34], [-4.3, 1.93, 39.35], [-2.0, 3.22, 38.24], [-5.98, 5.63, 38.18], [-4.0, 0.37, 38.15], [-0.01, 0.37, 38.15], [-2.01, 0.76, 38.11], [-6.0, 3.16, 38.06], [-0.3, 4.46, 36.94], [-3.69, 4.45, 36.94], [-7.68, 1.63, 36.67], [-4.29, 1.64, 36.66], [-2.01, 0.34, 35.55], [-6.0, 3.58, 35.5], [-4.0, 3.19, 35.46], [-0.0, 3.19, 35.46], [-1.99, 2.8, 35.42], [-5.99, 0.4, 35.37], [-0.31, 4.76, 34.26], [-3.7, 4.74, 34.26], [-7.69, 1.92, 33.98], [-4.3, 1.93, 33.98], [-2.0, 3.22, 32.87], [-5.98, 5.63, 32.82], [-4.0, 0.37, 32.78], [-0.01, 0.37, 32.78], [-2.01, 0.76, 32.74], [-6.0, 3.16, 32.69], [-0.25, 4.41, 31.64], [-3.74, 4.41, 31.63], [-7.75, 1.61, 31.24], [-4.24, 1.61, 31.24], [-2.0, 0.4, 30.22], [-5.99, 3.52, 30.14], [-4.0, 3.21, 30.08], [-0.0, 3.2, 30.08], [-2.01, 2.89, 30.05], [-5.99, 0.37, 30.07], [-0.22, 4.85, 29.04], [-3.79, 4.85, 29.03], [-7.77, 2.11, 28.43], [-4.22, 2.1, 28.42], [-2.0, 3.25, 27.45], [-6.0, 0.08, 27.7], [-3.96, 0.34, 27.56], [-0.04, 0.34, 27.56], [-1.99, 0.69, 27.72], [-5.99, 3.4, 27.28], [-0.14, 4.44, 26.37], [-3.87, 4.46, 26.37]], "largest_force_eV_per_A": 0.151}, "notes_on_the_results": {"warnings": ["LaCrO₃'s bare levels, and so the dipole, are those of its partly filled plane, and may be far from a real surface's. So may the line-up, where the crystals hardly bond."]}, "run_times": ["structure search with the learned potential PET-MAD and D3 (110 atoms): 272 s on 16 vCPUs (AMD EPYC).", "r²SCAN+rVV10 potentials and edges of a bulk crystal in our DFT code, 2 runs (2 to 20 atoms): 5 to 41 s each on 16 vCPUs (Intel Xeon).", "HSE06 band edges of a bulk crystal in our DFT code, 2 runs (2 to 20 atoms): 6 to 23 s each on 16 vCPUs (AMD EPYC).", "r²SCAN+rVV10 relaxation of a slab in our DFT code, 5 runs (40 to 110 atoms): 34 to 2,651 s each on 16 vCPUs (AMD EPYC).", "r²SCAN+rVV10 single point of a slab in our DFT code, 5 runs (40 to 110 atoms): 29 to 471 s each on 16 vCPUs (AMD EPYC)."]}